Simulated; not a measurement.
{"reaction": "Ti(N(CH3)2)2Cl2 + Zn(C2H5)2 → Ti(N(CH3)2)(C2H5)Cl2 + Zn(N(CH3)2)(C2H5)", "what": "Exchange of ligands in the gas: N(CH3)2 on Ti changes places with C2H5 on the Zn of Zn(C2H5)2.", "about": "One reaction of two uncharged molecules in the gas. The first is a precursor for atomic layer or chemical vapour deposition, a fragment of one or the product of its earlier exchanges, and the other a co-reactant, etchant, by-product or radical that it may meet. Such reactions run where doses overlap, and are only analogues of those on a surface. The reaction was listed by rule, so the same pair may react faster in another way, and its molecules may never have been made. Each is taken as a monomer, though some, such as BH3 and many of Al's, dimerise. Formulas show which atoms are joined, and no multiple bonds.", "method": {"program": "PySCF 2.15.1, in Gaussian basis sets with density fitting. Elements beyond Kr have scalar-relativistic core potentials, and lighter ones no relativity.", "search": "The learned potential OrbMol-v2 searched each molecule's shapes, conformers and spins. It sought the path from random guesses with the bonds half made, and by drawing the free molecules together, and followed each saddle down on both sides. Isomers of one complex are taken to interconvert freely.", "structures": "The lowest few forms of each molecule and the lowest path's saddles were relaxed in ωB97X-D3(BJ), in def2-TZVP with def2-SVP on C and H. So were that path's intermediates, and the reactants' complex and the deepest one where the potential binds them by over 34 kJ/mol, in one whole spin. That functional also gave the harmonic vibrations (by finite differences), the dipoles, the Mayer bond orders and the Hirshfeld charges, whose free atoms are spherical, spin-restricted Hartree–Fock ones.", "energies": "Single points on those structures in def2-TZVPD, with no counterpoise correction. ωB97M-V is the main method, and each molecule has the spin that is lowest in it. Open shells are unrestricted, and so is a singlet saddle, pair's complex or molecule with a partly filled d shell, where ωB97X-D3(BJ) finds that lower. Those states were tested for stability only in that functional, from which the others start. The d⁰ molecules of Cr, Ru and Os were tested too, unless a doubt says otherwise, but are taken as open shells only where all four functionals prefer that by 8 kJ/mol or more, since exact exchange favours it. Other singlet molecules are restricted and untested. r²SCAN has no exact exchange, and usually puts barriers too low. Spin–orbit coupling is left out, but for the levels of free O, OH and halogen atoms, which are from separate first-order PBE0 runs in our DFT code.", "CCSD(T)": "On restricted Hartree–Fock orbitals with a frozen core, in def2-TZVPP, plus MP2's change on going to def2-QZVPP. It isn't extrapolated to a complete basis. Transition metals' outer s and p shells, and the d shells of Ga to Br and In to I, are correlated in these valence bases with no counterpoise correction, which overbinds their saddles and complexes (by up to 26 kJ/mol, or 39%, in a few tests in MP2).", "thermal_terms": "Ideal gases at 1 bar, of rigid rotors with unscaled harmonic vibrations, each in one conformer. The entropy of modes under about 100 cm⁻¹ is damped by Grimme's formula. All the methods share these terms."}, "known_errors": ["Against measurements on small molecules, ωB97M-V missed three of our five marks. Its reaction enthalpies are off by 7 kJ/mol on average (8%) in 27 cases with no transition metal, which passed, and by 20 (24%) in 14 with one, which missed. Its 16 rates of abstraction are off threefold on average, which passed. Its 12 other rates are off twentyfold, and their changes between like cases by 106%, which missed. The worst are its only two of transition metals: Ti(NMe2)4 with NH3 is ten million times too slow, for no known reason, and Fe(CO)4 with H2, which changes spin, 20,000 times too fast. Its 20 activation energies are off by 7 kJ/mol (42%), which missed. In that order CCSD(T), which lacks that Ti case, is off by 6%, 16%, elevenfold, eightfold and 21%. Four more cases have no calculated rate. Nearly all the rates are of silanes and germanes, and none is of Mo, W, Ru, Rh or Ir, nor of an exchange between centres, a silylation, an addition to an oxo or a transfer of O.", "In 47 random cases with a rate, most of them small, a separate search from other random starts gave one over ten times higher in 1 (2%), by 300,000 times, and over ten times lower in 2.", "DFT refines only the potential's lowest saddle for a stage, unless that fails. "], "molecules": {"Ti(N(CH3)2)2Cl2": {"spin": "singlet", "reacting_bonds": ["Ti–N 1.84 Å, order 1.15"], "dipole_D": 4.69, "symmetry_number": 1}, "Zn(C2H5)2": {"spin": "singlet", "reacting_bonds": ["Zn–C 1.96 Å, order 0.97"], "charges_e": ["Zn +0.48"], "dipole_D": 0.13, "symmetry_number": 2}, "Ti(N(CH3)2)(C2H5)Cl2": {"spin": "singlet", "reacting_bonds": ["Ti–C 2.04 Å, order 1.11"], "dipole_D": 3.97, "symmetry_number": 1}, "Zn(N(CH3)2)(C2H5)": {"spin": "singlet", "reacting_bonds": ["Zn–N 1.82 Å, order 0.98"], "charges_e": ["Zn +0.50"], "dipole_D": 0.35, "symmetry_number": 1}}, "reaction_enthalpy_at_298_K_kJ_mol": {"ωB97M-V": 79.9, "PW6B95-D3(BJ)": 84.7, "PBE0-D3(BJ)": 84.1, "r²SCAN-D4": 86.0, "CCSD(T)": 87.0, "range": "7.1 kJ/mol, 8% of their mean size", "signs": "agree"}, "of_which_zero_point_kJ_mol": -3.0, "reaction_entropy_at_298_K_J_mol_K": 14.0, "ωB97M-V_reaction_free_energy_at_1_bar_kJ_mol": {"100 °C": 74.8, "200 °C": 73.6, "300 °C": 72.4, "400 °C": 71.2}, "paths": [{"whole_spin": "singlet", "tries": 128, "path": "The lowest found, which DFT didn't confirm whole, so it has no rate. A lower one may exist.", "stages": [{"no_saddle_in_DFT": "The potential has one between the reactants' complex and the products' complex. DFT converged one from it, but its descents didn't reach those minima.", "electronic_energy_of_the_potentials_saddle_over_the_free_reactants_kJ_mol": {"ωB97M-V": -14.9, "PW6B95-D3(BJ)": -24.6, "PBE0-D3(BJ)": -12.5, "r²SCAN-D4": -14.0, "range": "12.1 kJ/mol, 73% of their mean size", "signs": "agree"}}], "lowest_complexes_found": [{"what": "the reactants' complex", "enthalpy_over_the_free_reactants_at_298_K_kJ_mol": {"ωB97M-V": -33.0, "PW6B95-D3(BJ)": -34.5, "PBE0-D3(BJ)": -28.9, "r²SCAN-D4": -29.8, "range": "5.6 kJ/mol, 18% of their mean size", "signs": "agree"}, "entropy_at_298_K_J_mol_K": -201.5, "parting": ["Ti–N 1.86 Å, order 1.07", "Zn–C 1.98 Å, order 0.97"], "forming": ["Ti–C 3.69 Å, order 0.03", "Zn–N 2.72 Å, order 0.04"], "charge_on_the_first_reactants_atoms_e": 0.14}]}], "run_times": ["search over shapes, conformers and spins, with the learned potential OrbMol-v2, 4 runs (15 to 21 atoms): 30 to 84 s each on 4 vCPUs (AMD EPYC).", "ωB97X-D3(BJ) relaxations and vibrations, and single points in four functionals, in PySCF, 4 runs (15 to 21 atoms): 303 to 2,539 s each on 8 vCPUs (AMD EPYC).", "search for a reaction's path, with the learned potential OrbMol-v2 (36 atoms): 3,926 s on 16 vCPUs (AMD EPYC).", "a saddle search in PySCF, with no result as it passed its time limit: 60,004 s on 32 vCPUs (Intel Xeon).", "ωB97X-D3(BJ) saddle search and vibrations, and single points in four functionals, in PySCF (36 atoms): 40,659 s on 60 vCPUs (Intel Xeon).", "ωB97X-D3(BJ) relaxation of a complex, its vibrations, and single points in four functionals, in PySCF (36 atoms): 8,974 s on 32 vCPUs (Intel Xeon).", "CCSD(T) in a triple-zeta basis, and MP2 in that and a quadruple-zeta one, in PySCF, 2 runs (19 to 21 atoms): 5,431 to 10,412 s each on 32 vCPUs (AMD EPYC).", "CCSD(T) in a triple-zeta basis, and MP2 in that and a quadruple-zeta one, in PySCF, 2 runs (15 to 17 atoms): 1,568 to 3,093 s each on 16 vCPUs (AMD EPYC)."]}